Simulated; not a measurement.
{"formula": "Mg2Ir3PtGe4", "space_group": "P-4m2", "property": "orbital make-up of the electronic states", "method": {"name": "r²SCAN, with Löwdin's projections of the states", "program": "our DFT code", "known_error": "In our tests on 61 crystals, our DFT code and VASP agreed within 0.05 eV on a centre and 1 point on a share nine times in ten, but another choice of orbitals often changes a share by 10 to 60% of itself, and typically moves a centre by 0.1 eV, or by 0.3 for an early metal's d and 0.7 for a metal's p."}, "notes": ["Our DFT code projects the states on free atoms' orbitals, made orthogonal by Löwdin's method, and our own script averages over energy, so counts and shares are approximate.", "A shell's centre is the mean energy of the middle 80% of its filled states, over all its element's atoms, and its marks are the means around their 10% and 90% points. Its count includes its share of the bonds, so a formally empty shell has one too.", "Energies are from the Fermi level, and states are counted down to −12 eV, or −17 for Ge 4s and Ge 4p. A shell may have gaps between its marks, so its centre is a mean and needn't be a level. Weight in a distant band can pull a mark far out, and the centre too.", "Densities of states are of both spins, and are converged to about 5%, except beside narrow peaks and in dips. Those at the Fermi level are averaged over about 0.1 eV, so beside a steep edge they take in its tail.", "The rest of the states lies in shells that aren't named, such as most elements' outer s, or in no orbital, as between the atoms. Most metals' empty p shells aren't projected on, so their neighbours' counts and shares take in part of that weight.", "These states are calculated without spin–orbit coupling, which would split Ir 5d and Pt 5d."], "values": {"filled_shells": {"Pt 5d": {"electrons_per_atom": 9.0, "centre_eV": -4.46, "lower_mark_eV": -6.7, "upper_mark_eV": -2.2}, "Ir 5d": {"electrons_per_atom": 8.2, "centre_eV": -3.41, "lower_mark_eV": -6.0, "upper_mark_eV": -1.6}, "Ge 4s": {"electrons_per_atom": 1.4, "centre_eV": -9.88, "lower_mark_eV": -12.1, "upper_mark_eV": -3.9}, "Ge 4p": {"electrons_per_atom": 2.9, "centre_eV": -4.7, "lower_mark_eV": -7.9, "upper_mark_eV": -1.2}}, "states_at_the_fermi_level_per_eV_per_atom": 0.38, "mean_states_per_eV_per_atom_in_ranges_from_the_fermi_level": {"−1.5 to 0 eV": 0.32, "−0.3 to 0 eV": 0.37, "0 to 0.3 eV": 0.33, "0 to 1.5 eV": 0.42}, "shares_at_the_fermi_level_percent": {"Ir 5d": 38, "Ge 4p": 38, "Pt 5d": 6, "Ge 4s": 5, "the rest": 14}, "states_at_the_fermi_level_per_eV_per_atom_of_its_element": {"Pt 5d": 0.22, "Ir 5d": 0.49, "Ge 4s": 0.045, "Ge 4p": 0.36}}, "structure": {"cell": {"a": 3.977, "c": 10.776}, "sites": [["Mg", "2g", 0, 0.5, 0.2524], ["Pt", "1a", 0, 0, 0], ["Ir", "1b", 0.5, 0.5, 0], ["Ir", "2g", 0, 0.5, 0.6381], ["Ge", "1c", 0.5, 0.5, 0.5], ["Ge", "1d", 0, 0, 0.5], ["Ge", "2g", 0, 0.5, 0.8621]], "relaxed_in": "r²SCAN", "starting_structure": "a guess, made by putting other elements into a known structure and scaling its cell"}, "ground_state": {"method": "r²SCAN", "program": "our DFT code", "energy_above_hull_meV_per_atom": 121, "magnetic_order": "none"}, "notes_on_the_results": {"notes": ["Within 1.5 eV of the Fermi level the density of states, per eV and atom and averaged over about 0.1 eV, is highest (0.48) at +1.20 eV. Within 1.5 eV of the Fermi level it is lowest (0.21) at −0.45 eV."]}, "run_times": {"this_property": ["Our DFT code, r²SCAN single point with density of states (10 atoms, 324 k-points, 1,734-point k-mesh for the density of states): 29 s on 16 vCPUs (AMD EPYC)."]}}